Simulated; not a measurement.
{"formula": "La2GaSbO7", "space_group": "Imma", "property": "elastic stiffness", "method": {"name": "r²SCAN, from the stresses under strains of about 1% with the atoms relaxed, at 0 K", "program": "dft", "known_error": "In our tests of r²SCAN on semiconductors and insulators without moments, the bulk modulus was typically 6% from the measured one (167 crystals), and the shear modulus 4%, mostly too high (57)."}, "notes": ["The constants are the independent ones, in Voigt's notation, with x along a and y in the plane of a and b.", "The first three moduli are a polycrystal's, as Hill's means of Reuss's and Voigt's bounds, and they give the sound speeds and the Debye temperature. The hydrostatic bulk modulus is a single crystal's, in the limit of zero pressure. The minimum conductivity is Cahill's estimate of what vibrations alone would carry in the same solid fully disordered, at high temperature, and isn't the crystal's.", "An elastically stable crystal can still have unstable vibrations.", "The values leave out spin–orbit coupling.", "The remaining notes are on the crystal's structure and ground state.", "The gap in r²SCAN is typically 20 to 30% too narrow, by our tests."], "structure": {"cell": {"a": 7.402, "b": 7.509, "c": 10.539}, "sites": [["La", "4a", 0, 0, 0], ["La", "4c", 0.25, 0.25, 0.25], ["Ga", "4d", 0.25, 0.25, 0.75], ["Sb", "4b", 0, 0, 0.5], ["O", "4e", 0, 0.25, 0.1258], ["O", "4e", 0, 0.25, 0.4267], ["O", "4e", 0, 0.25, 0.8265], ["O", "16j", 0.1969, 0.045, 0.6244]], "relaxed_in": "r²SCAN", "starting_structure": "a guess, made by putting other elements into another crystal's structure, and relaxing or resizing it with learned potentials"}, "values": {"bulk_modulus_GPa": 172, "shear_modulus_GPa": 79.9, "young_modulus_GPa": 208, "poisson_ratio": 0.3, "elastically_stable": true, "elastic_constants_GPa": {"C11": 290, "C12": 113, "C13": 135, "C22": 287, "C23": 107, "C33": 266, "C44": 76.9, "C55": 88.5, "C66": 73.4}, "density_g_per_cm3": 6.59, "hydrostatic_bulk_modulus_GPa": 172, "bulk_modulus_bounds_GPa": [172, 172], "shear_modulus_bounds_GPa": [79.5, 80.3], "universal_anisotropy_index": 0.05, "bulk_over_shear_modulus": 2.15, "young_moduli_along_x_y_z_GPa": [208, 229, 191], "linear_compressibilities_along_x_y_z_per_TPa": [1.68, 2.05, 2.09], "longitudinal_sound_speed_km_per_s": 6.5, "transverse_sound_speed_km_per_s": 3.48, "mean_sound_speed_km_per_s": 3.89, "debye_temperature_K": 489, "minimum_lattice_thermal_conductivity_W_per_m_K": 1.3}, "ground_state": {"method": "r²SCAN", "program": "dft", "energy_above_hull_meV_per_atom": 22, "magnetic_order": "none"}, "run_times": {"this_property": ["r²SCAN relaxation in a fixed cell for the elastic constants, 7 runs (22 atoms, 72 k-points): from 10 s (2 steps) to 22 s (4 steps) on 16 vCPUs (AMD EPYC), summing to 2.0 min."]}}